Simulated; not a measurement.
{"formula": "CePt2Zn", "space_group": "P6_3/mmc", "property": "Bader charges", "method": {"name": "r²SCAN, with Bader's analysis of the density", "program": "our DFT code", "known_error": "In our tests on over 100 crystals, our DFT code's and VASP's mean charges of an element differed by 0.01 e in the median, and by about 0.3 e at most, in perchlorates, where our DFT code's match a calculation with all the electrons."}, "notes": ["A Bader charge is not an oxidation state: in a salt it's usually smaller, and in an alloy it also counts how the atoms share the space.", "Our own script averages the atoms' charges, and gives any maximum of the density on a bond between two like atoms of a non-metal or metalloid to those atoms.", "Electrons between the atoms, as in an electride, count as an atom's unless the density has a maximum there.", "The values leave out spin–orbit coupling.", "The remaining notes are on the crystal's structure and ground state.", "r²SCAN leaves the 4f electron of trivalent Ce at the Fermi level, which can make an insulator a metal. A partly filled 4f shell has several states in r²SCAN, and a calculation can end in one that is up to 0.1 eV per atom above the lowest.", "r²SCAN can give a metal moments that are too large, or that the real one lacks, and can choose the wrong order."], "caution": "The crystal's structure or ground state is in some doubt; see the notes after the results.", "structure": {"cell": {"a": 4.396, "c": 9.333}, "sites": [["Ce", "2c", "1/3", "2/3", 0.25], ["Pt", "4f", "1/3", "2/3", 0.5782], ["Zn", "2a", 0, 0, 0]], "relaxed_in": "r²SCAN", "starting_structure": "a guess, made by putting other elements into another crystal's structure, and relaxing or resizing it with learned potentials"}, "values": {"mean_charges_e": {"Ce": 1.64, "Pt": -1.03, "Zn": 0.42}, "mean_basin_volumes_Å3": {"Ce": 19.2, "Pt": 22.6, "Zn": 13.6}}, "ground_state": {"method": "r²SCAN", "program": "our DFT code", "energy_above_hull_meV_per_atom": 17, "magnetic_order": "antiferromagnetic", "kind_of_order_is_decided_in_this_method": false}, "notes_on_the_results": {"notes": ["The remaining notes are on the crystal's structure and ground state.", "Learned potentials relaxed some other structures of this formula and put them higher, and DFT didn't calculate them, so one may still be lower.", "The magnetic order is undecided, since the lowest states are too close to rank with confidence.", "A distortion to a lower symmetry shifts atoms by up to 0.01 Å, which is averaged out in the structure that is given."]}, "run_times": {"this_property": ["Our DFT code, r²SCAN single point with Bader charges (16 atoms, 363 k-points, spin-polarised): 6.0 min on 16 vCPUs (Intel Xeon)."]}}